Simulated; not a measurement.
{"material": "P2₁/m MoTe₂(001) on I4/mmm Na₂HgO₂(001)", "family": "metals on semiconductors and insulators", "design": {"substrate": "Na2HgO2", "film": "MoTe2 P2_1/m", "fit": 1}, "method": "One abrupt interface between two stoichiometric slabs in vacuum, at 0 K, with the film strained to the substrate. Indices are on the axes of each space group's standard setting. Each crystal was relaxed beforehand in r²SCAN+rVV10 in VASP. The learned potential PET-MAD ranked its faces and endings, and with D3 chose the arrangement, and but for magnetic metals and some other magnets set the film's thinning and inner displacements and each slab's far face, which DFT holds as they are. r²SCAN+rVV10 in our DFT code (PAW, 480 eV, dipole correction) relaxed up to 6 Å on each side of the interface, and the same atoms of each slab alone, for up to three pairs of endings. The values are those of the pair with the highest work of separation less the cost of its two cuts, which is the potential's less what the bare slabs gain in DFT. Band edges are those of the unstrained bulk crystals in HSE06, plus any spin–orbit shift from r²SCAN in VASP, lined up by the atoms' potentials in each slab's middle, and followed to the interface along any field there.", "check_against_measurements": {"summary": "The barriers were compared with published measurements on 249 pairs, whatever face was measured and with a pair's two barriers related by its measured gap, and were 0.45 eV off for electrons and 0.53 for holes (root mean square), with the largest misses on wide gaps. Their differences between two substrates under one metal beat predicting none, though for electrons only narrowly without the gaps of over 5 eV, but those between two metals on one substrate didn't: they were 0.44 eV off against 0.38, though 70% of those measured at 0.2 eV or more had the right sign. The works were compared with those of 62 pairs, mostly from liquid drops on ceramics or glass and then raised by 28% (the median by which the solid metals' calculated surface energies exceed their liquids' measured surface tensions), and were 0.76 J/m² too high on average, most of all on nitrides, SiC and diamond, and their differences were worse than predicting none (1.04 against 0.54 J/m²). The dipole is unchecked. Where two metals' barriers were calculated to differ by 0.65 eV or more, the measured difference was typically a third of that, so a ranking of metals is the calculation's, and may not hold in real contacts. The 25 electron barriers that were calculated at 0.6 eV or less, with 1.5 eV or more for holes, were 0.5 eV too low on average. About a fifth of the library was added after this comparison: most of its magnets, ordered alloys and semimetals, every crystal of over 24 atoms, and those with Pr, Nd or a noble gas. Eleven electron barriers with those metals, seven of them Cr's, were then 0.77 eV off, or 0.43 without Cr on BN, which was 2.2 eV too low. Three more were stopped unfinished.", "properties": {"electron barrier": {"bar": "missed, with an error in a change of substrate of 0.63 eV, against a bar of 0.40 and 1.31 for predicting no change", "least_change_taken_as_resolved": "0.65 eV"}, "hole barrier": {"bar": "missed, with an error in a change of substrate of 0.80 eV, against a bar of 0.40 and 1.71 for predicting no change", "least_change_taken_as_resolved": "0.8 eV"}}, "failed": {"a barrier's change between two metals on one substrate": "an error of 0.44 eV, against a bar of 0.40 and 0.38 for predicting no change", "work of separation": "an error in a change of 1.04 J/m², against a bar of 0.45 and 0.54 for predicting no change"}}, "known_limit": "Against measurements of liquid metals on crystals with a gap, this method's works of separation did worse than predicting no change. They are those of ideal, clean faces, and can be many times the measured ones, above all on diamond, SiC and nitrides. Our DFT code often warns that a k-mesh, which is shifted off Γ, lacks the crystal's symmetry. For 107 bulk crystals with that warning, the HSE06 gaps were within 0.1 eV of VASP's. Its effect on the slabs is untested.", "warnings": ["Nothing tests how far the two crystals would react in time, or whether this interface could be grown. Other faces, endings or oxygen contents can give very different values."], "caution": "Some of these results are doubtful; see the notes after them.", "substrate": {"formula": "Na2HgO2", "space_group": "I4/mmm", "lattice_lengths_A": [3.349, 3.349, 13.312], "face": "(001)", "cells_in_the_ending": 1, "outer_planes_before_relaxing": "Na, O at 0.4 Å, Hg at 2.4 Å", "on_the_relaxed_bare_face": "each element's outermost atom lies at a depth of 0.0 Å for Na, 0.3 Å for O and 2.3 Å for Hg", "hse06_gap_eV": 2.79, "r2scan_rvv10_gap_without_spin_orbit_coupling_eV": 1.97, "spin_orbit_coupling_included": true, "bare_ionisation_energy_eV": 4.48, "bare_electron_affinity_eV": 1.69}, "film": {"formula": "MoTe2", "space_group": "P2_1/m", "lattice_lengths_A": [6.331, 3.497, 14.167], "face": "(001)", "cells_in_the_ending": 1, "outer_planes_before_relaxing": "Te, Te at 0.6 Å, Mo₂ at 2.1 Å", "on_the_relaxed_bare_face": "each element's outermost atom lies at a depth of 0.0 Å for Te and 1.9 Å for Mo", "note": "The lattice lengths are the unstrained crystal's, and the bare levels the strained film's.", "bare_work_function_eV": 4.75}, "fit": "6 cells of MoTe₂(001) on 12 of Na₂HgO₂(001), with [010] along [3-10], in 134.6 Å² and 252 atoms; the film is strained by +3.5% and −2.1% in the plane and −0.9% along its normal", "values": {"electron_barrier_eV": 1.99, "hole_barrier_eV": 0.8, "work_of_separation_J_per_m2": 0.3, "shortest_distance_across_A": 3.13, "interface_dipole_eV": 1.07}, "standard_errors": {"interface_dipole_eV": 0.02, "shortest_distance_across_A": 0.01}, "definitions": {"electron_barrier_eV": "The substrate's conduction edge less the Fermi level.", "hole_barrier_eV": "The Fermi level less the substrate's valence edge.", "work_of_separation_J_per_m2": "The energy to part the interface into two relaxed slabs, with the film still strained.", "shortest_distance_across_A": "The shortest distance between an atom of the substrate and one of the film.", "interface_dipole_eV": "How far joining raises the film's levels against the substrate's, from where a common vacuum level puts them.", "standard_errors": "Rough allowances for tied endings, a field in a slab, charge in r²SCAN's bands or a semimetal's gap on the k-mesh. They aren't statistical, and leave out the method's own error."}, "search": ["the learned potential PET-MAD, with D3's dispersion, relaxed 32 placings of 2 pairs of endings, and has a work of separation of 0.44 J/m² for this one", "Na₂HgO₂ ends, before relaxing and in one cell of its face, in Na, O at 0.4 Å, Hg at 2.4 Å", "MoTe₂ ends, before relaxing and in one cell of its face, in Te, Te at 0.6 Å, Mo₂ at 2.1 Å"], "other_endings": ["in the same DFT with MoTe₂ ending in another arrangement of the same planes, which ranks 0.00 J/m² behind: electron barrier 1.99 eV, hole barrier 0.80 eV, dipole +1.10 eV and work of separation 0.30 J/m², with a bare work function of 4.78 eV for MoTe₂ and Te–Na nearest across (its joined cell's furthest atom, of Te, moved 0.14 Å)", "another pair of endings ties with the first, in this ranking or in the potential's alone, so its values could have come first"], "bonding": "shortest distance across 3.13 Å (Te–Na, the film's atom first); contacts within 1.17 times their covalent radii and 0.7 Å of both atoms' shortest: Te–Na 6.7 per nm² at 3.13–3.53 Å", "structure": {"cell_A": [[3.349, 10.047, 0.0], [-13.396, 0.0, 0.0], [0.0, 0.0, 44.8]], "symbols": "Na O Hg O Na Na O Hg O Na Na O Hg O Na Na O Hg O Na Na O Hg O Na Na O Hg O Na Na O Hg O Na Na O Hg O Na Na O Hg O Na Na O Hg O Na Na O Hg O Na Na O Hg O Na Na O Hg O Na Na O Hg O Na Na O Hg O Na Na O Hg O Na Na O Hg O Na Na O Hg O Na Na O Hg O Na Na O Hg O Na Na O Hg O Na Na O Hg O Na Na O Hg O Na Na O Hg O Na Na O Hg O Na Na O Hg O Na Na O Hg O Na Na O Hg O Na Na O Hg O Na Na O Hg O Na Na O Hg O Na Na O Hg O Na Na O Hg O Na Na O Hg O Na Na O Hg O Na Na O Hg O Na Te Te Mo Mo Te Te Te Te Mo Mo Te Te Te Te Mo Mo Te Te Te Te Mo Mo Te Te Te Te Mo Mo Te Te Te Te Mo Mo Te Te Te Te Mo Mo Te Te Te Te Mo Mo Te Te Te Te Mo Mo Te Te Te Te Mo Mo Te Te Te Te Mo Mo Te Te Te Te Mo Mo Te Te", "substrate_atoms": 180, "positions_from_the_learned_potential_A": [[-8.37, 1.67, 6.51], [-6.69, 3.35, 6.83], [-10.04, 0.0, 8.82], [-6.7, 10.05, 10.81], [-8.37, 1.67, 11.17], [-10.05, 0.0, 13.09], [-8.37, 1.67, 13.46], [-8.37, 1.67, 15.46], [-8.37, 1.67, 17.45], [-10.05, 0.0, 17.82], [-8.37, 1.68, 19.76], [-6.7, 3.35, 20.12], [-10.05, 0.0, 22.08], [-10.05, 0.0, 24.06], [-8.4, 1.69, 24.49], [-8.37, 5.02, 6.51], [-6.69, 6.7, 6.83], [-10.04, 3.35, 8.82], [-10.05, 3.35, 10.81], [-8.37, 5.02, 11.17], [-10.05, 3.35, 13.09], [-8.37, 5.02, 13.46], [-8.37, 5.02, 15.46], [-8.37, 5.02, 17.45], [-10.05, 3.35, 17.82], [-8.37, 5.03, 19.76], [-6.7, 6.7, 20.11], [-10.05, 3.35, 22.09], [-10.06, 3.35, 24.07], [-8.4, 5.03, 24.56], [-8.37, 8.37, 6.51], [-6.69, 10.05, 6.83], [-10.04, 6.7, 8.82], [-10.05, 6.7, 10.81], [-8.37, 8.37, 11.17], [-10.05, 6.7, 13.09], [-8.37, 8.37, 13.46], [-8.37, 8.37, 15.46], [-8.37, 8.37, 17.45], [-10.05, 6.7, 17.82], [-8.38, 8.38, 19.77], [-10.05, 0.0, 20.1], [-10.04, 6.7, 22.1], [-10.06, 6.7, 24.08], [-8.37, 8.36, 24.52], [-5.02, 1.67, 6.51], [-3.34, 3.35, 6.83], [-6.69, 0.0, 8.82], [-3.35, 10.05, 10.81], [-5.02, 1.67, 11.17], [-6.7, 0.0, 13.09], [-5.02, 1.67, 13.46], [-5.02, 1.67, 15.46], [-5.02, 1.67, 17.45], [-6.7, 0.0, 17.82], [-5.03, 1.68, 19.77], [-3.35, 3.35, 20.11], [-6.7, 0.0, 22.1], [-6.7, 0.01, 24.08], [-5.01, 1.68, 24.49], [-5.02, 5.02, 6.51], [-3.34, 6.7, 6.83], [-6.69, 3.35, 8.82], [-6.7, 3.35, 10.81], [-5.02, 5.02, 11.17], [-6.7, 3.35, 13.09], [-5.02, 5.02, 13.46], [-5.02, 5.02, 15.46], [-5.02, 5.02, 17.45], [-6.7, 3.35, 17.82], [-5.03, 5.02, 19.76], [-3.35, 6.7, 20.1], [-6.71, 3.35, 22.12], [-6.71, 3.35, 24.1], [-5.02, 5.04, 24.4], [-5.02, 8.37, 6.51], [-3.34, 10.05, 6.83], [-6.69, 6.7, 8.82], [-6.7, 6.7, 10.81], [-5.02, 8.37, 11.17], [-6.7, 6.7, 13.09], [-5.02, 8.37, 13.46], [-5.02, 8.37, 15.46], [-5.02, 8.37, 17.45], [-6.7, 6.7, 17.82], [-5.03, 8.37, 19.76], [-6.7, 0.0, 20.11], [-6.71, 6.7, 22.1], [-6.71, 6.7, 24.08], [-5.04, 8.39, 24.4], [-1.67, 1.67, 6.51], [0.01, 3.35, 6.83], [-3.34, 0.0, 8.82], [-0.0, 10.05, 10.81], [-1.67, 1.67, 11.17], [-3.35, 0.0, 13.09], [-1.67, 1.67, 13.46], [-1.67, 1.67, 15.46], [-1.67, 1.67, 17.45], [-3.35, 0.0, 17.82], [-1.68, 1.68, 19.76], [-0.0, 3.35, 20.11], [-0.01, 10.05, 22.1], [-0.01, 10.04, 24.08], [-1.7, 1.66, 24.49], [-1.67, 5.02, 6.51], [0.01, 6.7, 6.83], [-3.34, 3.35, 8.82], [-3.35, 3.35, 10.81], [-1.67, 5.02, 11.17], [-3.35, 3.35, 13.09], [-1.67, 5.02, 13.46], [-1.67, 5.02, 15.46], [-1.67, 5.02, 17.45], [-3.35, 3.35, 17.82], [-1.68, 5.02, 19.76], [-0.0, 6.7, 20.11], [-3.35, 3.35, 22.09], [-3.36, 3.35, 24.07], [-1.69, 5.02, 24.53], [-1.67, 8.37, 6.51], [0.01, 10.05, 6.83], [-3.34, 6.7, 8.82], [-3.35, 6.7, 10.81], [-1.67, 8.37, 11.17], [-3.35, 6.7, 13.09], [-1.67, 8.37, 13.46], [-1.67, 8.37, 15.46], [-1.67, 8.37, 17.45], [-3.35, 6.7, 17.82], [-1.68, 8.38, 19.76], [-3.35, 0.0, 20.11], [-3.34, 6.7, 22.09], [-3.35, 6.71, 24.07], [-1.68, 8.37, 24.53], [-11.71, 1.67, 6.51], [-10.04, 3.35, 6.83], [-13.39, 0.0, 8.82], [3.35, 10.05, 10.81], [-11.72, 1.67, 11.17], [-13.4, 0.0, 13.09], [-11.72, 1.67, 13.46], [-11.72, 1.67, 15.46], [-11.72, 1.67, 17.45], [-13.4, 0.0, 17.82], [-11.73, 1.68, 19.76], [-10.05, 3.35, 20.1], [-0.0, 0.0, 22.1], [3.34, 10.04, 24.08], [-11.71, 1.65, 24.44], [-11.71, 5.02, 6.51], [-10.04, 6.7, 6.83], [0.01, 3.35, 8.82], [-0.0, 3.35, 10.81], [-11.72, 5.02, 11.17], [0.0, 3.35, 13.09], [1.67, 5.02, 13.46], [-11.72, 5.02, 15.46], [-11.72, 5.02, 17.45], [0.0, 3.35, 17.82], [1.67, 5.03, 19.76], [-10.05, 6.7, 20.11], [-0.02, 3.35, 22.1], [-0.02, 3.33, 24.07], [1.66, 5.0, 24.38], [1.68, 8.37, 6.51], [-10.04, 10.05, 6.83], [0.01, 6.7, 8.82], [-0.0, 6.7, 10.81], [1.67, 8.37, 11.17], [0.0, 6.7, 13.09], [1.67, 8.37, 13.46], [1.67, 8.37, 15.46], [1.67, 8.37, 17.45], [0.0, 6.7, 17.82], [1.67, 8.37, 19.76], [0.0, 0.0, 20.11], [-0.02, 6.69, 22.09], [-0.02, 6.68, 24.07], [1.64, 8.35, 24.42], [-7.0, 8.05, 38.29], [-3.36, 8.89, 37.72], [-7.08, 9.94, 36.35], [-5.4, 7.7, 36.15], [-9.13, 8.75, 34.82], [-5.48, 9.59, 34.22], [-12.46, 0.57, 31.41], [-6.62, 8.11, 30.82], [-9.02, 8.74, 29.47], [-4.58, 9.33, 29.3], [-7.0, 9.93, 27.91], [-4.52, 7.4, 27.39], [0.25, 9.73, 38.29], [-12.84, 0.52, 37.72], [-3.17, 1.57, 36.35], [1.86, 9.37, 36.15], [-5.22, 0.38, 34.82], [-1.57, 1.22, 34.22], [-5.21, 2.24, 31.41], [0.62, 9.8, 30.84], [-5.12, 0.36, 29.46], [-0.68, 0.95, 29.3], [-3.09, 1.56, 27.91], [2.76, 9.11, 27.37], [-8.12, 4.71, 38.29], [-4.47, 5.54, 37.72], [-8.2, 6.6, 36.35], [-6.52, 4.35, 36.15], [-10.24, 5.4, 34.82], [-6.59, 6.24, 34.22], [-10.21, 7.27, 31.41], [-7.76, 4.75, 30.84], [-10.15, 5.37, 29.49], [-5.72, 5.93, 29.31], [-8.12, 6.57, 27.93], [-5.63, 4.05, 27.37], [-0.86, 6.38, 38.29], [-10.61, 7.22, 37.72], [-0.94, 8.27, 36.35], [0.74, 6.02, 36.15], [-2.99, 7.08, 34.82], [0.66, 7.92, 34.22], [-2.96, 8.95, 31.4], [-0.49, 6.44, 30.83], [-2.88, 7.06, 29.47], [1.56, 7.67, 29.31], [-0.85, 8.26, 27.92], [1.61, 5.75, 27.41], [-9.23, 1.36, 38.29], [-5.59, 2.19, 37.72], [-9.31, 3.25, 36.35], [-7.63, 1.0, 36.15], [-11.36, 2.05, 34.82], [-7.71, 2.89, 34.22], [-11.34, 3.91, 31.41], [-8.87, 1.41, 30.84], [-11.26, 2.02, 29.47], [-6.83, 2.6, 29.3], [-9.24, 3.23, 27.93], [-6.74, 0.72, 27.35], [-1.98, 3.03, 38.29], [-11.73, 3.87, 37.72], [-2.06, 4.92, 36.35], [-0.38, 2.67, 36.15], [-4.1, 3.73, 34.82], [-0.45, 4.57, 34.22], [-4.07, 5.59, 31.4], [-1.62, 3.08, 30.85], [-4.01, 3.69, 29.48], [0.41, 4.25, 29.31], [-1.98, 4.9, 27.94], [0.52, 2.4, 27.36]], "relaxed_positions_A": [[-8.37, 1.67, 6.51], [-6.69, 3.35, 6.83], [-10.04, 0.0, 8.82], [-6.7, 10.05, 10.81], [-8.37, 1.67, 11.17], [-10.05, 0.0, 13.09], [-8.37, 1.67, 13.46], [-8.37, 1.67, 15.46], [-8.37, 1.67, 17.45], [-10.05, 0.0, 17.82], [-8.37, 1.67, 19.76], [-6.7, 3.35, 20.15], [-10.05, 0.0, 22.09], [-10.05, -0.0, 24.07], [-8.4, 1.69, 24.48], [-8.37, 5.02, 6.51], [-6.69, 6.7, 6.83], [-10.04, 3.35, 8.82], [-10.05, 3.35, 10.81], [-8.37, 5.02, 11.17], [-10.05, 3.35, 13.09], [-8.37, 5.02, 13.46], [-8.37, 5.02, 15.46], [-8.37, 5.02, 17.45], [-10.05, 3.35, 17.82], [-8.37, 5.02, 19.76], [-6.7, 6.7, 20.13], [-10.04, 3.35, 22.09], [-10.05, 3.35, 24.07], [-8.39, 5.03, 24.53], [-8.37, 8.37, 6.51], [-6.69, 10.05, 6.83], [-10.04, 6.7, 8.82], [-10.05, 6.7, 10.81], [-8.37, 8.37, 11.17], [-10.05, 6.7, 13.09], [-8.37, 8.37, 13.46], [-8.37, 8.37, 15.46], [-8.37, 8.37, 17.45], [-10.05, 6.7, 17.82], [-8.37, 8.37, 19.76], [-10.05, 0.0, 20.12], [-10.04, 6.7, 22.11], [-10.06, 6.7, 24.09], [-8.37, 8.36, 24.53], [-5.02, 1.67, 6.51], [-3.34, 3.35, 6.83], [-6.69, 0.0, 8.82], [-3.35, 10.05, 10.81], [-5.02, 1.67, 11.17], [-6.7, 0.0, 13.09], [-5.02, 1.67, 13.46], [-5.02, 1.67, 15.46], [-5.02, 1.67, 17.45], [-6.7, 0.0, 17.82], [-5.03, 1.68, 19.76], [-3.35, 3.35, 20.13], [-6.69, 0.0, 22.12], [-6.7, 0.01, 24.1], [-5.0, 1.68, 24.48], [-5.02, 5.02, 6.51], [-3.34, 6.7, 6.83], [-6.69, 3.35, 8.82], [-6.7, 3.35, 10.81], [-5.02, 5.02, 11.17], [-6.7, 3.35, 13.09], [-5.02, 5.02, 13.46], [-5.02, 5.02, 15.46], [-5.02, 5.02, 17.45], [-6.7, 3.35, 17.82], [-5.03, 5.02, 19.77], [-3.35, 6.7, 20.13], [-6.71, 3.34, 22.13], [-6.71, 3.35, 24.11], [-5.02, 5.04, 24.39], [-5.02, 8.37, 6.51], [-3.34, 10.05, 6.83], [-6.69, 6.7, 8.82], [-6.7, 6.7, 10.81], [-5.02, 8.37, 11.17], [-6.7, 6.7, 13.09], [-5.02, 8.37, 13.46], [-5.02, 8.37, 15.46], [-5.02, 8.37, 17.45], [-6.7, 6.7, 17.82], [-5.02, 8.37, 19.76], [-6.7, -0.0, 20.14], [-6.71, 6.7, 22.11], [-6.71, 6.7, 24.09], [-5.04, 8.39, 24.39], [-1.67, 1.67, 6.51], [0.01, 3.35, 6.83], [-3.34, 0.0, 8.82], [-0.0, 10.05, 10.81], [-1.67, 1.67, 11.17], [-3.35, 0.0, 13.09], [-1.67, 1.67, 13.46], [-1.67, 1.67, 15.46], [-1.67, 1.67, 17.45], [-3.35, 0.0, 17.82], [-1.68, 1.67, 19.76], [-0.0, 3.35, 20.13], [-0.01, 10.04, 22.11], [-0.01, 10.04, 24.09], [-1.7, 1.67, 24.5], [-1.67, 5.02, 6.51], [0.01, 6.7, 6.83], [-3.34, 3.35, 8.82], [-3.35, 3.35, 10.81], [-1.67, 5.02, 11.17], [-3.35, 3.35, 13.09], [-1.67, 5.02, 13.46], [-1.67, 5.02, 15.46], [-1.67, 5.02, 17.45], [-3.35, 3.35, 17.82], [-1.68, 5.02, 19.76], [-0.0, 6.7, 20.13], [-3.35, 3.35, 22.11], [-3.36, 3.35, 24.08], [-1.69, 5.02, 24.51], [-1.67, 8.37, 6.51], [0.01, 10.05, 6.83], [-3.34, 6.7, 8.82], [-3.35, 6.7, 10.81], [-1.67, 8.37, 11.17], [-3.35, 6.7, 13.09], [-1.67, 8.37, 13.46], [-1.67, 8.37, 15.46], [-1.67, 8.37, 17.45], [-3.35, 6.7, 17.82], [-1.68, 8.38, 19.76], [-3.35, 0.0, 20.13], [-3.34, 6.7, 22.1], [-3.35, 6.71, 24.08], [-1.67, 8.37, 24.52], [-11.71, 1.67, 6.51], [-10.04, 3.35, 6.83], [-13.39, 0.0, 8.82], [3.35, 10.05, 10.81], [-11.72, 1.67, 11.17], [-13.4, 0.0, 13.09], [-11.72, 1.67, 13.46], [-11.72, 1.67, 15.46], [-11.72, 1.67, 17.45], [-13.4, 0.0, 17.82], [-11.72, 1.68, 19.76], [-10.05, 3.35, 20.12], [-0.0, 0.0, 22.13], [3.34, 10.04, 24.11], [-11.7, 1.66, 24.43], [-11.71, 5.02, 6.51], [-10.04, 6.7, 6.83], [0.01, 3.35, 8.82], [-0.0, 3.35, 10.81], [-11.72, 5.02, 11.17], [0.0, 3.35, 13.09], [1.67, 5.02, 13.46], [-11.72, 5.02, 15.46], [-11.72, 5.02, 17.45], [0.0, 3.35, 17.82], [1.67, 5.03, 19.76], [-10.05, 6.7, 20.13], [-0.02, 3.34, 22.11], [-0.01, 3.33, 24.09], [1.67, 5.0, 24.35], [1.68, 8.37, 6.51], [-10.04, 10.05, 6.83], [0.01, 6.7, 8.82], [-0.0, 6.7, 10.81], [1.67, 8.37, 11.17], [0.0, 6.7, 13.09], [1.67, 8.37, 13.46], [1.67, 8.37, 15.46], [1.67, 8.37, 17.45], [0.0, 6.7, 17.82], [1.67, 8.37, 19.77], [-0.0, 0.0, 20.14], [-0.02, 6.69, 22.1], [-0.01, 6.68, 24.08], [1.64, 8.35, 24.41], [-7.57, 8.23, 38.49], [-3.92, 9.07, 37.92], [-7.64, 10.12, 36.55], [-5.96, 7.87, 36.35], [-9.69, 8.93, 35.02], [-6.04, 9.77, 34.41], [-12.44, 0.55, 31.46], [-6.62, 8.07, 30.85], [-9.04, 8.71, 29.51], [-4.55, 9.31, 29.31], [-6.97, 9.95, 27.94], [-4.5, 7.41, 27.39], [-0.31, 9.9, 38.49], [-13.41, 0.69, 37.92], [-3.74, 1.75, 36.55], [1.29, 9.55, 36.35], [-5.78, 0.56, 35.02], [-2.13, 1.39, 34.41], [-5.18, 2.22, 31.46], [0.63, 9.75, 30.85], [-5.13, 0.35, 29.51], [-0.65, 0.92, 29.31], [-3.06, 1.58, 27.94], [2.76, 9.1, 27.37], [-8.68, 4.88, 38.49], [-5.04, 5.72, 37.92], [-8.76, 6.77, 36.55], [-7.08, 4.52, 36.35], [-10.81, 5.58, 35.02], [-7.16, 6.42, 34.41], [-10.21, 7.25, 31.46], [-7.74, 4.72, 30.86], [-10.15, 5.37, 29.52], [-5.67, 5.94, 29.32], [-8.08, 6.59, 27.95], [-5.62, 4.06, 27.38], [-1.43, 6.56, 38.49], [-11.18, 7.39, 37.92], [-1.5, 8.45, 36.55], [0.18, 6.2, 36.35], [-3.55, 7.25, 35.02], [0.1, 8.09, 34.41], [-2.95, 8.93, 31.46], [-0.48, 6.4, 30.85], [-2.9, 7.04, 29.52], [1.59, 7.65, 29.31], [-0.83, 8.28, 27.95], [1.64, 5.76, 27.39], [-9.8, 1.53, 38.49], [-6.15, 2.37, 37.92], [-9.88, 3.42, 36.55], [-8.2, 1.17, 36.35], [-11.92, 2.23, 35.02], [-8.27, 3.07, 34.41], [-11.32, 3.9, 31.46], [-8.86, 1.37, 30.85], [-11.28, 2.01, 29.52], [-6.79, 2.61, 29.31], [-9.2, 3.25, 27.95], [-6.74, 0.73, 27.37], [-2.54, 3.21, 38.49], [-12.29, 4.04, 37.92], [-2.62, 5.1, 36.55], [-0.94, 2.85, 36.35], [-4.67, 3.9, 35.02], [-1.02, 4.74, 34.41], [-4.06, 5.57, 31.46], [-1.59, 3.04, 30.85], [-4.02, 3.69, 29.52], [0.47, 4.28, 29.32], [-1.94, 4.92, 27.96], [0.51, 2.41, 27.38]], "largest_force_eV_per_A": 0.064}, "notes_on_the_results": {"warnings": ["MoTe₂ has few states at its Fermi level, which its faces, strain or doping can therefore move, and it's calculated without spin–orbit coupling."]}, "run_times": ["structure search with the learned potential PET-MAD and D3 (252 atoms): 335 s on 16 vCPUs (AMD EPYC).", "r²SCAN+rVV10 potentials and edges of a bulk crystal in our DFT code (5 atoms): 4 s on 16 vCPUs (AMD EPYC).", "HSE06 band edges of a bulk crystal in our DFT code (5 atoms): 7 s on 16 vCPUs (AMD EPYC).", "r²SCAN+rVV10 relaxation of a slab in our DFT code, 5 runs (72 to 252 atoms): 49 to 3,856 s each on 16 vCPUs (AMD EPYC, Intel Xeon).", "r²SCAN+rVV10 single point of a slab in our DFT code, 3 runs (180 to 252 atoms): 184 to 1,533 s each on 60 vCPUs (AMD EPYC, Intel Xeon).", "r²SCAN+rVV10 single point of a slab in our DFT code, 2 runs (72 atoms): 134 to 276 s each on 16 vCPUs (Intel Xeon)."]}